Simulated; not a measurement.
{"series": "Adsorption of SiMe4 on monoclinic ZrO₂(-111)", "what_changes": "how the surface is ended", "about": "These values are gathered from the members' own records, and the series may have further members that aren't given here. A pair of members is compared in the methods that have both. The methods disagree on it if two put it in opposite orders, each by more than any stated margin, and it's otherwise too close to tell if one is within that margin. Signs are counted likewise. A percentage is null where the mean size is within the margin. Agreement between methods doesn't show that they're right.", "quantities": [{"quantity": "adsorption energy, in eV", "methods_and_checks": ["Plane-wave PAW DFT, with one adsorbate in a periodic slab's cell. A learned potential proposed the poses, r²SCAN+rVV10 relaxed the best, and the other functionals took its lowest structure, which they relaxed again on metals and left as it was elsewhere, so another form may be lower in them. Each value is for the lowest structure found in which the adsorbate stays whole, counted from the clean slab and the free adsorbate, and is negative for binding. A member that reacted in every start, or in effect in its lowest structure, is missing. Reactions weren't searched for and no barrier was calculated, so a member with no remark on a lower product may be only metastable too. Members can also differ in their cell, as each one's coverage shows, and unlike surfaces in their slab's thickness and in how fully they're ended."], "members": [{"member": "bare monoclinic ZrO₂(-111)", "note": "0.8 per nm²; H partly bonded to the surface's Zr at 2.62 Å; its class is unchecked against measurements", "r²SCAN+rVV10": -0.67, "rev-vdW-DF2": -0.52, "RPBE-D3": -0.58, "HSE06-D3": -0.82, "ωB97M-V": -0.73}, {"member": "fluorinated monoclinic ZrO₂(-111), with 18.0 F per nm²", "note": "0.8 per nm²; H partly bonded to the surface's Zr at 2.73 Å; counted from a metastable form of the clean slab; its class is unchecked against measurements", "r²SCAN+rVV10": -0.43, "rev-vdW-DF2": -0.32, "RPBE-D3": -0.35, "HSE06-D3": -0.52, "ωB97M-V": -0.46}, {"member": "hydroxylated monoclinic ZrO₂(-111), with 4.5 bridging OH per nm²", "note": "0.8 per nm²; no bond to the surface; its class is unchecked against measurements", "r²SCAN+rVV10": -0.6, "rev-vdW-DF2": -0.48, "RPBE-D3": -0.62, "HSE06-D3": -0.76, "ωB97M-V": -0.66}], "agreement": {"margin": 0.05, "all methods": {"on_each_member's_sign": {"agree": 3, "disagree": 0}, "on_each_pair's_order": {"agree": 2, "disagree": 0, "too_close_to_tell": 1}}, "rev-vdW-DF2 against r²SCAN+rVV10": {"on_each_member's_sign": {"agree": 3, "disagree": 0}, "on_each_pair's_order": {"agree": 2, "disagree": 0, "too_close_to_tell": 1}, "mean_difference": 0.127, "mean_absolute_difference_as_percent_of_the_mean_size": 22.4, "mean_absolute_difference_in_changes_between_members_as_percent_of_their_mean_size": 16.7}, "RPBE-D3 against r²SCAN+rVV10": {"on_each_member's_sign": {"agree": 3, "disagree": 0}, "on_each_pair's_order": {"agree": 2, "disagree": 0, "too_close_to_tell": 1}, "mean_difference": 0.05, "mean_absolute_difference_as_percent_of_the_mean_size": 11.2, "mean_absolute_difference_in_changes_between_members_as_percent_of_their_mean_size": 45.8}, "HSE06-D3 against r²SCAN+rVV10": {"on_each_member's_sign": {"agree": 3, "disagree": 0}, "on_each_pair's_order": {"agree": 3, "disagree": 0}, "mean_difference": -0.133, "mean_absolute_difference_as_percent_of_the_mean_size": 23.5, "mean_absolute_difference_in_changes_between_members_as_percent_of_their_mean_size": 29.2}, "ωB97M-V against r²SCAN+rVV10": {"on_each_member's_sign": {"agree": 3, "disagree": 0}, "on_each_pair's_order": {"agree": 3, "disagree": 0}, "mean_difference": -0.05, "mean_absolute_difference_as_percent_of_the_mean_size": 8.8, "mean_absolute_difference_in_changes_between_members_as_percent_of_their_mean_size": 12.5}}}]}